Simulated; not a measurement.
{"formula": "Cs2Cd3I8", "space_group": "Cm", "property": "Bader charges", "method": {"name": "r²SCAN+rVV10, with Bader's analysis of the density", "program": "our DFT code", "known_error": "In our tests on over 100 crystals, our DFT code's and VASP's mean charges of an element differed by 0.01 e in the median, and by about 0.3 e at most, in perchlorates, where our DFT code's match a calculation with all the electrons."}, "notes": ["Sites are numbered by element in the order of the structure's list, and are given only where an element's atoms differ by 0.05 e or more.", "A Bader charge is not an oxidation state: in a salt it's usually smaller, and in an alloy it also counts how the atoms share the space.", "Our own script averages the atoms' charges, and gives any maximum of the density on a bond between two like atoms of a non-metal or metalloid to those atoms.", "The values leave out spin–orbit coupling.", "The remaining notes are on the crystal's structure and ground state.", "The gap of a halide in r²SCAN+rVV10 is typically 25 to 35% too narrow, by our tests.", "With spin–orbit coupling a gap in r²SCAN+rVV10 is usually too narrow, so it needn't be nearer the real one than the gap without."], "caution": "The crystal's structure or ground state is in some doubt; see the notes after the results.", "structure": {"cell": {"a": 7.403, "b": 21.877, "c": 7.681, "beta": 109.85}, "sites": [["Cs", "4b", 0, 0.1291, 0], ["Cd", "2a", 0.2579, 0, 0.5466], ["Cd", "4b", 0.3722, 0.1955, 0.632], ["I", "2a", 0.3111, 0, 0.9169], ["I", "2a", 0.8949, 0, 0.2905], ["I", "4b", 0.4648, 0.3077, 0.4929], ["I", "4b", 0.4844, 0.0962, 0.4641], ["I", "4b", 0.5082, 0.1938, 1.0092]], "relaxed_in": "r²SCAN+rVV10", "starting_structure": "a guess, made by putting other elements into another crystal's structure, and relaxing or resizing it with learned potentials"}, "values": {"mean_charges_e": {"Cs": 0.84, "Cd": 0.8, "I": -0.51}, "charges_of_unlike_sites_e": {"I1": -0.56, "I2": -0.55, "I3": -0.47, "I4": -0.45, "I5": -0.55}, "mean_basin_volumes_Å3": {"Cs": 41.0, "Cd": 22.8, "I": 52.2}}, "ground_state": {"method": "r²SCAN+rVV10", "program": "our DFT code", "energy_above_hull_meV_per_atom": 18, "magnetic_order": "none"}, "notes_on_the_results": {"notes": ["The basins leave out 3% of the cell, where the density is under 0.001 electrons per bohr³.", "The remaining notes are on the crystal's structure and ground state.", "The crystal's relaxation moved far from the starting structure."]}, "run_times": {"this_property": ["Our DFT code, r²SCAN+rVV10 single point with Bader charges (13 atoms, 75 k-points): 70 s on 16 vCPUs (Intel Xeon)."]}}